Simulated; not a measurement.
{"material": "amorphous Si₄₂Al₃₈Y₂₀ oxide", "family": "silicate, aluminate and oxynitride glasses", "design": {"Al": 38, "Mg": 0, "Sr": 0, "La": 0, "Y": 20, "Sc": 0, "Ta": 0, "Ti": 0, "nitrogen": 0}, "nominal_atomic_percent": {"Si": 15.5, "Al": 14.02, "Y": 7.38, "O": 63.1}, "method": "One small cell of this glass, which a learned potential quenched from the melt. r²SCAN in the DFT code relaxed the atoms without spin, in a cell whose volume the potential had set, and HSE06 was run on the result. A gap lies between a cell's highest filled and lowest empty levels at Γ, so tail and defect states count. The formation energy is from the elements' crystals and O₂ and N₂ molecules, with no correction. The quench is many orders of magnitude faster than any real melt's, and the glass has no hydrogen or pores, so a deposited film may be denser or lighter. This composition may crystallise or unmix when it is really melted.", "check_against_measurements": "None of these values has been checked against measurements.", "atoms_in_the_cell": {"Al": 11, "O": 50, "Si": 13, "Y": 5}, "shows_crystalline_order": false, "formation_energy_ev_per_atom": -3.14, "r2scan_gap_ev": 4.091, "hse06_gap_ev": 5.167, "relaxation": {"converged": true, "steps": 6, "energy_change_ev": -0.091, "largest_force_left_ev_per_angstrom": 0.021}, "structure_from_the_learned_potential": {"cubic_cell_side_angstrom": 10.185, "positions_angstrom": {"Al": [[4.602, 7.731, 3.798], [0.644, 0.44, 5.731], [2.983, 7.332, 8.313], [3.418, 5.982, 5.75], [9.24, 5.502, 0.39], [3.934, 2.457, 9.591], [6.549, 9.515, 5.492], [3.053, 9.053, 5.532], [5.91, 4.673, 4.251], [8.377, 3.55, 2.519], [3.265, 1.998, 4.685]], "O": [[0.782, 1.358, 2.219], [8.186, 4.187, 0.921], [2.181, 3.006, 3.784], [5.788, 5.76, 0.115], [10.049, 3.825, 3.018], [5.187, 3.064, 8.442], [7.912, 1.85, 2.155], [7.541, 8.2, 5.022], [6.88, 8.146, 9.433], [8.605, 4.321, 6.751], [8.746, 2.164, 9.073], [3.978, 4.953, 7.023], [4.67, 7.452, 8.775], [6.883, 6.055, 7.799], [10.176, 9.06, 5.213], [8.587, 6.834, 1.331], [2.318, 0.413, 4.712], [2.871, 8.132, 3.918], [4.633, 1.855, 3.612], [0.772, 5.18, 0.843], [2.076, 5.52, 4.827], [9.424, 7.034, 3.808], [5.873, 3.648, 5.771], [9.19, 6.889, 6.526], [9.695, 1.134, 6.915], [8.853, 9.724, 8.846], [4.884, 9.089, 5.02], [5.424, 4.795, 2.549], [0.636, 7.99, 2.003], [10.146, 1.801, 4.664], [3.261, 5.656, 1.236], [2.556, 8.777, 9.25], [6.416, 0.426, 9.639], [2.186, 6.002, 8.975], [6.042, 0.103, 2.196], [4.932, 2.208, 0.901], [3.684, 2.371, 6.319], [3.56, 0.835, 9.056], [9.19, 5.781, 8.909], [0.929, 0.783, 9.121], [2.669, 3.555, 9.914], [8.499, 9.332, 2.5], [2.034, 9.981, 6.943], [7.29, 0.637, 4.468], [3.055, 7.556, 6.567], [6.747, 9.821, 7.181], [7.53, 4.007, 3.954], [4.984, 7.451, 2.057], [3.611, 0.12, 1.722], [4.918, 6.197, 4.692]], "Si": [[4.892, 5.877, 1.507], [4.68, 3.515, 6.904], [0.734, 2.469, 3.36], [2.208, 5.048, 0.053], [2.234, 0.033, 8.559], [9.613, 0.958, 8.526], [9.083, 7.841, 5.236], [4.768, 1.188, 2.183], [8.51, 5.73, 7.479], [9.231, 7.868, 2.343], [6.109, 6.744, 9.015], [7.253, 9.592, 8.688], [7.527, 0.428, 2.848]], "Y": [[4.751, 9.247, 0.131], [1.742, 9.698, 2.644], [6.984, 2.651, 10.052], [1.211, 5.831, 3.054], [8.179, 2.637, 5.672]]}}, "structure_relaxed_by_dft": {"cubic_cell_side_angstrom": 10.185, "positions_angstrom": {"Al": [[4.594, 7.724, 3.802], [0.624, 0.443, 5.718], [2.969, 7.329, 8.316], [3.444, 5.984, 5.776], [9.257, 5.503, 0.391], [3.939, 2.477, 9.584], [6.549, 9.499, 5.493], [3.034, 9.05, 5.515], [5.929, 4.681, 4.256], [8.378, 3.551, 2.513], [3.242, 1.997, 4.673]], "O": [[0.741, 1.324, 2.257], [8.195, 4.181, 0.912], [2.185, 3.008, 3.751], [5.794, 5.765, 0.123], [10.047, 3.821, 3.013], [5.204, 3.05, 8.424], [7.922, 1.845, 2.164], [7.518, 8.173, 5.005], [6.855, 8.157, 9.464], [8.58, 4.328, 6.8], [8.746, 2.148, 9.058], [3.99, 4.957, 7.054], [4.655, 7.451, 8.798], [6.885, 6.09, 7.807], [10.146, 9.068, 5.2], [8.572, 6.817, 1.341], [2.297, 0.411, 4.688], [2.864, 8.121, 3.914], [4.611, 1.836, 3.602], [0.778, 5.168, 0.85], [2.115, 5.519, 4.845], [9.419, 7.026, 3.801], [5.871, 3.651, 5.767], [9.189, 6.898, 6.525], [9.687, 1.1, 6.928], [8.874, 9.703, 8.87], [4.881, 9.088, 5.016], [5.417, 4.792, 2.559], [0.616, 7.998, 1.988], [10.148, 1.833, 4.688], [3.267, 5.659, 1.226], [2.573, 8.796, 9.246], [6.431, 0.429, 9.612], [2.156, 6.008, 8.972], [6.042, 0.117, 2.18], [4.939, 2.209, 0.891], [3.671, 2.394, 6.303], [3.571, 0.851, 9.032], [9.205, 5.821, 8.915], [0.941, 0.79, 9.133], [2.668, 3.563, 9.895], [8.476, 9.321, 2.502], [2.038, 9.985, 6.944], [7.29, 0.632, 4.477], [3.066, 7.563, 6.572], [6.776, 9.765, 7.187], [7.548, 4.019, 3.959], [4.978, 7.44, 2.068], [3.622, 0.118, 1.687], [4.932, 6.196, 4.705]], "Si": [[4.891, 5.872, 1.513], [4.681, 3.52, 6.899], [0.725, 2.47, 3.365], [2.2, 5.055, 0.053], [2.242, 0.046, 8.551], [9.622, 0.938, 8.535], [9.074, 7.838, 5.22], [4.761, 1.19, 2.172], [8.514, 5.759, 7.492], [9.224, 7.863, 2.33], [6.097, 6.752, 9.029], [7.282, 9.574, 8.7], [7.522, 0.425, 2.857]], "Y": [[4.771, 9.268, 0.085], [1.745, 9.693, 2.605], [7.006, 2.644, 10.038], [1.209, 5.82, 3.105], [8.206, 2.653, 5.688]]}}, "run_times": ["a learned potential's quench at 7 K/ps in LAMMPS, 4 melts to a run, 4 runs (401 atoms): 3,963 to 4,895 s each on 4 vCPUs (AMD EPYC).", "a learned potential's quench of 6 small cells in LAMMPS (81 atoms): 227 s on 4 vCPUs (AMD EPYC).", "r²SCAN relaxation, 6 runs (76 to 81 atoms): 28 to 68 s each on 16 vCPUs (AMD EPYC, Intel Xeon).", "r²SCAN single point, 6 runs (76 to 81 atoms): 9 to 11 s each on 16 vCPUs (AMD EPYC).", "HSE06 single point, 6 runs (76 to 81 atoms): 15 to 58 s each on 16 vCPUs (AMD EPYC, Intel Xeon)."]}